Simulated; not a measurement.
{"material": "R-3m Bi₄Se₃(0001) on Cmcm BaPdS₂(110)", "family": "metals on semiconductors and insulators", "design": {"substrate": "BaPdS2", "film": "Bi4Se3", "fit": 1}, "method": "One abrupt interface between two stoichiometric slabs in vacuum, at 0 K, with the film strained to the substrate. Indices are on the axes of each space group's standard setting. Each crystal was relaxed beforehand in r²SCAN+rVV10 in VASP. The learned potential PET-MAD ranked its faces and endings, and with D3 chose the arrangement, and but for magnetic metals and some other magnets set the film's thinning and inner displacements and each slab's far face, which DFT holds as they are. r²SCAN+rVV10 in our DFT code (PAW, 480 eV, dipole correction) relaxed up to 6 Å on each side of the interface, and the same atoms of each slab alone, for up to three pairs of endings. The values are those of the pair with the highest work of separation less the cost of its two cuts, which is the potential's less what the bare slabs gain in DFT. Band edges are those of the unstrained bulk crystals in HSE06, plus any spin–orbit shift from r²SCAN in VASP, lined up by the atoms' potentials in each slab's middle, and followed to the interface along any field there.", "check_against_measurements": {"summary": "The barriers were compared with published measurements on 249 pairs, whatever face was measured and with a pair's two barriers related by its measured gap, and were 0.45 eV off for electrons and 0.53 for holes (root mean square), with the largest misses on wide gaps. Their differences between two substrates under one metal beat predicting none, though for electrons only narrowly without the gaps of over 5 eV, but those between two metals on one substrate didn't: they were 0.44 eV off against 0.38, though 70% of those measured at 0.2 eV or more had the right sign. The works were compared with those of 62 pairs, mostly from liquid drops on ceramics or glass and then raised by 28% (the median by which the solid metals' calculated surface energies exceed their liquids' measured surface tensions), and were 0.76 J/m² too high on average, most of all on nitrides, SiC and diamond, and their differences were worse than predicting none (1.04 against 0.54 J/m²). The dipole is unchecked. Where two metals' barriers were calculated to differ by 0.65 eV or more, the measured difference was typically a third of that, so a ranking of metals is the calculation's, and may not hold in real contacts. The 25 electron barriers that were calculated at 0.6 eV or less, with 1.5 eV or more for holes, were 0.5 eV too low on average. About a fifth of the library was added after this comparison: most of its magnets, ordered alloys and semimetals, every crystal of over 24 atoms, and those with Pr, Nd or a noble gas. Eleven electron barriers with those metals, seven of them Cr's, were then 0.77 eV off, or 0.43 without Cr on BN, which was 2.2 eV too low. Three more were stopped unfinished.", "properties": {"electron barrier": {"bar": "missed, with an error in a change of substrate of 0.63 eV, against a bar of 0.40 and 1.31 for predicting no change", "least_change_taken_as_resolved": "0.65 eV"}, "hole barrier": {"bar": "missed, with an error in a change of substrate of 0.80 eV, against a bar of 0.40 and 1.71 for predicting no change", "least_change_taken_as_resolved": "0.8 eV"}}, "failed": {"a barrier's change between two metals on one substrate": "an error of 0.44 eV, against a bar of 0.40 and 0.38 for predicting no change", "work of separation": "an error in a change of 1.04 J/m², against a bar of 0.45 and 0.54 for predicting no change"}}, "known_limit": "Against measurements of liquid metals on crystals with a gap, this method's works of separation did worse than predicting no change. They are those of ideal, clean faces, and can be many times the measured ones, above all on diamond, SiC and nitrides.", "warnings": ["Nothing tests how far the two crystals would react in time, or whether this interface could be grown. Other faces, endings or oxygen contents can give very different values."], "caution": "Some of these results are doubtful; see the notes after them.", "substrate": {"formula": "BaPdS2", "space_group": "Cmcm", "lattice_lengths_A": [6.777, 10.667, 5.605], "face": "(110)", "cells_in_the_ending": 1, "outer_planes_before_relaxing": "BaS, S at 1.2 Å, Pd₂ at 2.0 Å, S at 2.8 Å", "on_the_relaxed_bare_face": "each element's outermost atom lies at a depth of 0.0 Å for S, 0.2 Å for Ba and 1.9 Å for Pd", "hse06_gap_eV": 1.2, "r2scan_rvv10_gap_without_spin_orbit_coupling_eV": 0.33, "spin_orbit_coupling_included": true, "bare_ionisation_energy_eV": 4.14, "bare_electron_affinity_eV": 2.94}, "film": {"formula": "Bi4Se3", "space_group": "R-3m", "lattice_lengths_A": [4.275, 4.275, 40.73], "face": "(0001)", "cells_in_the_ending": 1, "outer_planes_before_relaxing": "Bi, Bi at 1.7 Å", "on_the_relaxed_bare_face": "each element's outermost atom lies at a depth of 0.0 Å for Bi and 4.3 Å for Se", "note": "The lattice lengths are the unstrained crystal's, and the bare levels the strained film's.", "bare_work_function_eV": 4.4}, "fit": "9 cells of Bi₄Se₃(0001) on 4 of BaPdS₂(110), with [11-20] along [1-10], in 141.7 Å² and 191 atoms; the film is strained by +0.9% and −1.5% in the plane and +0.7% along its normal", "values": {"electron_barrier_eV": 0.51, "hole_barrier_eV": 0.7, "work_of_separation_J_per_m2": 0.35, "shortest_distance_across_A": 3.28, "interface_dipole_eV": 0.96}, "standard_errors": {"electron_barrier_eV": 0.2, "hole_barrier_eV": 0.2, "interface_dipole_eV": 0.31, "shortest_distance_across_A": 0.01}, "definitions": {"electron_barrier_eV": "The substrate's conduction edge less the Fermi level.", "hole_barrier_eV": "The Fermi level less the substrate's valence edge.", "work_of_separation_J_per_m2": "The energy to part the interface into two relaxed slabs, with the film still strained.", "shortest_distance_across_A": "The shortest distance between an atom of the substrate and one of the film.", "interface_dipole_eV": "How far joining raises the film's levels against the substrate's, from where a common vacuum level puts them.", "standard_errors": "Rough allowances for tied endings, a field in a slab, charge in r²SCAN's bands or a semimetal's gap on the k-mesh. They aren't statistical, and leave out the method's own error."}, "search": ["the learned potential PET-MAD, with D3's dispersion, relaxed 32 placings of 2 pairs of endings, and has a work of separation of 0.34 J/m² for this one", "BaPdS₂ ends, before relaxing and in one cell of its face, in BaS, S at 1.2 Å, Pd₂ at 2.0 Å, S at 2.8 Å", "Bi₄Se₃ ends, before relaxing and in one cell of its face, in Bi, Bi at 1.7 Å"], "other_endings": ["in the same DFT with Bi₄Se₃ ending in Se, Bi at 1.5 Å, which ranks 0.01 J/m² behind: electron barrier 0.56 eV, hole barrier 0.64 eV, dipole +1.44 eV and work of separation 0.34 J/m², with a bare work function of 4.94 eV for Bi₄Se₃ and Se–Ba nearest across (its joined cell's furthest atom, of Ba, moved 0.37 Å; less sure, for charge in r²SCAN's own bands)", "another pair of endings ties with the first, in this ranking or in the potential's alone, so its values could have come first"], "bonding": "shortest distance across 3.28 Å (Bi–S, the film's atom first); contacts within 1.17 times their covalent radii and 0.7 Å of both atoms' shortest: Bi–Ba 4.9 per nm² at 3.57–4.10 Å", "structure": {"cell_A": [[0.0, 12.637, 0.0], [-11.21, -6.319, 0.0], [0.0, 0.0, 50.4]], "symbols": "Ba S S Pd Pd S S Ba Ba S S Pd Pd S S Ba Ba S S Pd Pd S S Ba Ba S S Pd Pd S S Ba Ba S S Pd Pd S S Ba Ba S S Pd Pd S S Ba Ba S S Pd Pd S S Ba Ba S S Pd Pd S S Ba Ba S S Pd Pd S S Ba Ba S S Pd Pd S S Ba Ba S S Pd Pd S S Ba Ba S S Pd Pd S S Ba Ba S S Pd Pd S S Ba Ba S S Pd Pd S S Ba Ba S S Pd Pd S S Ba Ba S S Pd Pd S S Ba Se Bi Se Bi Se Bi Bi Se Bi Se Bi Se Bi Bi Se Bi Se Bi Se Bi Bi Se Bi Se Bi Se Bi Bi Se Bi Se Bi Se Bi Bi Se Bi Se Bi Se Bi Bi Se Bi Se Bi Se Bi Bi Se Bi Se Bi Se Bi Bi Se Bi Se Bi Se Bi Bi", "substrate_atoms": 128, "positions_from_the_learned_potential_A": [[-1.4, 1.13, 7.89], [-1.4, 4.35, 7.68], [-4.2, 6.27, 8.71], [-2.81, 4.51, 9.56], [-5.59, 4.5, 9.56], [-1.4, 2.8, 10.43], [-4.2, 4.59, 11.51], [-4.2, 1.38, 11.61], [-1.4, 4.12, 13.32], [-1.4, 0.94, 13.41], [-4.2, 2.68, 14.51], [-2.8, 0.95, 15.31], [-5.6, 0.95, 15.31], [-1.4, 5.54, 16.12], [-4.2, 0.96, 17.22], [-4.2, 4.1, 17.31], [-1.4, 0.49, 19.04], [-1.4, 3.63, 19.13], [-4.2, 5.36, 20.23], [-2.8, 3.63, 21.03], [-5.6, 3.63, 21.03], [-1.4, 1.9, 21.84], [-4.2, 3.64, 22.94], [-4.2, 0.46, 23.03], [-1.39, 3.19, 24.77], [-1.41, 6.31, 24.85], [-4.18, 1.78, 25.89], [-2.8, 0.07, 26.8], [-5.61, 0.07, 26.73], [-1.4, 4.67, 27.68], [-4.26, 0.23, 28.63], [-4.24, 3.43, 28.44], [-1.4, 7.45, 7.89], [-1.4, 10.67, 7.68], [-4.2, -0.05, 8.71], [-2.81, 10.83, 9.56], [-5.59, -1.82, 9.56], [-1.4, 9.11, 10.43], [-4.2, -1.73, 11.51], [-4.2, 7.7, 11.61], [-1.4, 10.44, 13.32], [-1.4, 7.26, 13.41], [-4.2, 9.0, 14.51], [-2.8, 7.27, 15.31], [-5.6, 7.27, 15.31], [-1.4, -0.78, 16.12], [-4.2, 7.27, 17.22], [-4.2, -2.22, 17.31], [-1.4, 6.81, 19.04], [-1.4, 9.95, 19.13], [-4.2, -0.95, 20.23], [-2.8, 9.95, 21.03], [-5.6, -2.68, 21.03], [-1.4, 8.22, 21.84], [-4.2, 9.96, 22.94], [-4.2, 6.78, 23.03], [-1.42, 9.51, 24.77], [-1.38, -0.01, 24.86], [-4.2, 8.12, 25.94], [-2.8, 6.4, 26.81], [-5.61, 6.39, 26.76], [-1.4, 10.98, 27.69], [-4.25, 6.53, 28.66], [-4.22, 9.76, 28.54], [-7.0, 7.45, 7.89], [-7.01, -1.97, 7.68], [-9.81, -0.05, 8.71], [-8.41, -1.81, 9.56], [-11.2, -1.82, 9.56], [-7.0, -3.52, 10.43], [-9.81, -1.73, 11.51], [-9.81, -4.93, 11.61], [-7.01, -2.2, 13.32], [-7.01, 7.26, 13.41], [-9.81, -3.64, 14.51], [-8.41, 7.27, 15.31], [0.0, 0.95, 15.31], [-7.01, -0.78, 16.12], [-9.81, -5.36, 17.22], [-9.81, -2.22, 17.31], [-7.01, 6.81, 19.04], [-7.01, -2.69, 19.13], [-9.81, -0.95, 20.23], [-8.41, -2.68, 21.03], [0.0, 3.63, 21.03], [-7.01, 8.22, 21.84], [-9.81, -2.68, 22.94], [-9.81, 6.78, 23.03], [-7.01, -3.13, 24.75], [-7.0, -0.01, 24.77], [-9.81, -4.52, 25.93], [-8.39, 6.39, 26.77], [-11.2, -6.24, 26.82], [-7.01, -1.66, 27.6], [-9.75, 6.54, 28.66], [-9.79, -2.87, 28.51], [-7.0, 1.13, 7.89], [-7.01, 4.35, 7.68], [-9.81, 6.27, 8.71], [-8.41, 4.51, 9.56], [-11.2, 4.5, 9.56], [-7.0, 2.8, 10.43], [-9.81, 4.59, 11.51], [-9.81, 1.38, 11.61], [-7.01, 4.12, 13.32], [-7.01, 0.94, 13.41], [-9.81, 2.68, 14.51], [-8.41, 0.95, 15.31], [0.0, 7.27, 15.31], [-7.01, 5.54, 16.12], [-9.81, 0.96, 17.22], [-9.81, 4.1, 17.31], [-7.01, 0.49, 19.04], [-7.01, 3.63, 19.13], [-9.81, 5.36, 20.23], [-8.41, 3.63, 21.03], [0.0, 9.95, 21.03], [-7.01, 1.9, 21.84], [-9.81, 3.64, 22.94], [-9.81, 0.46, 23.03], [-7.01, 3.19, 24.73], [-7.0, 6.31, 24.8], [-9.82, 1.79, 25.89], [-8.39, 0.08, 26.73], [-0.0, 6.39, 26.79], [-7.0, 4.64, 27.61], [-9.76, 0.24, 28.62], [-9.76, 3.44, 28.44], [-10.79, -4.81, 42.72], [-9.53, 5.72, 41.25], [-8.26, 3.61, 39.35], [-6.99, 5.71, 37.52], [-9.46, 5.71, 36.01], [-8.07, 3.6, 33.2], [-10.71, -4.83, 31.75], [-10.79, -0.6, 42.72], [-9.53, -2.71, 41.25], [-8.26, 7.82, 39.35], [-6.99, -2.72, 37.52], [-9.45, -2.71, 36.01], [-8.11, 7.77, 33.27], [-10.75, -0.62, 31.67], [-10.79, 3.61, 42.72], [-9.53, 1.51, 41.25], [-8.26, -0.6, 39.35], [-6.99, 1.5, 37.52], [-9.45, 1.5, 36.01], [-8.13, -0.55, 33.17], [-10.77, 3.61, 31.86], [-7.05, -2.71, 42.72], [-5.79, 7.83, 41.25], [-4.52, 5.71, 39.35], [-3.25, 7.82, 37.52], [-5.72, 7.83, 36.02], [-4.58, 5.75, 33.31], [-6.94, -2.74, 31.48], [-7.05, 1.51, 42.72], [-5.79, -0.6, 41.25], [-4.52, 9.93, 39.35], [-3.25, -0.61, 37.52], [-5.73, -0.62, 36.03], [-4.45, 9.95, 33.21], [-6.94, 1.51, 31.32], [-7.05, 5.72, 42.72], [-5.79, 3.61, 41.25], [-4.52, 1.5, 39.35], [-3.25, 3.6, 37.52], [-5.72, 3.6, 36.03], [-4.58, 1.43, 33.25], [-6.93, 5.73, 31.37], [-3.31, -0.6, 42.72], [-2.06, 9.93, 41.25], [-0.79, 7.82, 39.35], [-10.73, 3.6, 37.52], [-2.0, 9.92, 36.01], [-0.74, 7.75, 33.53], [-3.08, -0.56, 31.56], [-3.31, 3.61, 42.72], [-2.06, 1.51, 41.25], [-0.79, 12.03, 39.35], [-10.73, -4.82, 37.52], [-2.01, 1.5, 36.02], [-0.77, 12.08, 33.53], [-3.09, 3.62, 31.84], [-3.31, 7.83, 42.72], [-2.06, 5.72, 41.25], [-0.79, 3.61, 39.35], [-10.73, -0.61, 37.52], [-2.01, 5.71, 36.02], [-0.64, 3.62, 33.57], [-3.1, 7.75, 31.64]], "relaxed_positions_A": [[-1.4, 1.13, 7.89], [-1.4, 4.35, 7.68], [-4.2, 6.27, 8.71], [-2.81, 4.51, 9.56], [-5.59, 4.5, 9.56], [-1.4, 2.8, 10.43], [-4.2, 4.59, 11.51], [-4.2, 1.38, 11.61], [-1.4, 4.12, 13.32], [-1.4, 0.94, 13.41], [-4.2, 2.68, 14.51], [-2.8, 0.95, 15.31], [-5.6, 0.95, 15.31], [-1.4, 5.54, 16.12], [-4.2, 0.96, 17.22], [-4.2, 4.1, 17.31], [-1.4, 0.49, 19.04], [-1.4, 3.63, 19.13], [-4.2, 5.36, 20.23], [-2.8, 3.63, 21.03], [-5.6, 3.63, 21.03], [-1.4, 1.9, 21.84], [-4.2, 3.64, 22.94], [-4.2, 0.46, 23.03], [-1.39, 3.18, 24.79], [-1.41, 6.31, 24.88], [-4.18, 1.76, 25.9], [-2.8, 0.05, 26.81], [-5.62, 0.06, 26.73], [-1.39, 4.66, 27.69], [-4.27, 0.2, 28.63], [-4.24, 3.41, 28.46], [-1.4, 7.45, 7.89], [-1.4, 10.67, 7.68], [-4.2, -0.05, 8.71], [-2.81, 10.83, 9.56], [-5.59, -1.82, 9.56], [-1.4, 9.11, 10.43], [-4.2, -1.73, 11.51], [-4.2, 7.7, 11.61], [-1.4, 10.44, 13.32], [-1.4, 7.26, 13.41], [-4.2, 9.0, 14.51], [-2.8, 7.27, 15.31], [-5.6, 7.27, 15.31], [-1.4, -0.78, 16.12], [-4.2, 7.27, 17.22], [-4.2, -2.22, 17.31], [-1.4, 6.81, 19.04], [-1.4, 9.95, 19.13], [-4.2, -0.95, 20.23], [-2.8, 9.95, 21.03], [-5.6, -2.68, 21.03], [-1.4, 8.22, 21.84], [-4.2, 9.96, 22.94], [-4.2, 6.78, 23.03], [-1.42, 9.5, 24.79], [-1.38, -0.01, 24.89], [-4.2, 8.1, 25.95], [-2.8, 6.39, 26.83], [-5.61, 6.37, 26.76], [-1.4, 10.97, 27.7], [-4.26, 6.51, 28.66], [-4.23, 9.73, 28.56], [-7.0, 7.45, 7.89], [-7.01, -1.97, 7.68], [-9.81, -0.05, 8.71], [-8.41, -1.81, 9.56], [-11.2, -1.82, 9.56], [-7.0, -3.52, 10.43], [-9.81, -1.73, 11.51], [-9.81, -4.93, 11.61], [-7.01, -2.2, 13.32], [-7.01, 7.26, 13.41], [-9.81, -3.64, 14.51], [-8.41, 7.27, 15.31], [0.0, 0.95, 15.31], [-7.01, -0.78, 16.12], [-9.81, -5.36, 17.22], [-9.81, -2.22, 17.31], [-7.01, 6.81, 19.04], [-7.01, -2.69, 19.13], [-9.81, -0.95, 20.23], [-8.41, -2.68, 21.03], [0.0, 3.63, 21.03], [-7.01, 8.22, 21.84], [-9.81, -2.68, 22.94], [-9.81, 6.78, 23.03], [-7.0, -3.14, 24.76], [-7.0, -0.02, 24.78], [-9.81, -4.55, 25.94], [-8.39, 6.38, 26.77], [-11.2, -6.26, 26.84], [-7.01, -1.68, 27.6], [-9.74, 6.51, 28.67], [-9.78, -2.9, 28.53], [-7.0, 1.13, 7.89], [-7.01, 4.35, 7.68], [-9.81, 6.27, 8.71], [-8.41, 4.51, 9.56], [-11.2, 4.5, 9.56], [-7.0, 2.8, 10.43], [-9.81, 4.59, 11.51], [-9.81, 1.38, 11.61], [-7.01, 4.12, 13.32], [-7.01, 0.94, 13.41], [-9.81, 2.68, 14.51], [-8.41, 0.95, 15.31], [0.0, 7.27, 15.31], [-7.01, 5.54, 16.12], [-9.81, 0.96, 17.22], [-9.81, 4.1, 17.31], [-7.01, 0.49, 19.04], [-7.01, 3.63, 19.13], [-9.81, 5.36, 20.23], [-8.41, 3.63, 21.03], [0.0, 9.95, 21.03], [-7.01, 1.9, 21.84], [-9.81, 3.64, 22.94], [-9.81, 0.46, 23.03], [-7.01, 3.18, 24.74], [-7.01, 6.31, 24.81], [-9.82, 1.76, 25.89], [-8.39, 0.06, 26.73], [-0.0, 6.38, 26.81], [-7.0, 4.63, 27.61], [-9.74, 0.21, 28.63], [-9.75, 3.42, 28.45], [-10.79, -4.82, 42.7], [-9.53, 5.71, 41.23], [-8.26, 3.6, 39.33], [-6.99, 5.7, 37.5], [-9.46, 5.7, 35.97], [-8.07, 3.61, 33.18], [-10.73, -4.81, 31.76], [-10.79, -0.6, 42.7], [-9.53, -2.71, 41.23], [-8.26, 7.82, 39.33], [-6.99, -2.72, 37.5], [-9.45, -2.72, 35.98], [-8.12, 7.77, 33.27], [-10.78, -0.61, 31.68], [-10.79, 3.61, 42.7], [-9.53, 1.5, 41.23], [-8.26, -0.61, 39.33], [-6.99, 1.49, 37.5], [-9.46, 1.49, 35.97], [-8.14, -0.55, 33.14], [-10.78, 3.61, 31.87], [-7.05, -2.71, 42.7], [-5.8, 7.82, 41.23], [-4.53, 5.71, 39.33], [-3.26, 7.81, 37.5], [-5.73, 7.82, 35.98], [-4.58, 5.75, 33.31], [-6.94, -2.75, 31.49], [-7.05, 1.5, 42.7], [-5.8, -0.6, 41.23], [-4.53, 9.92, 39.33], [-3.26, -0.61, 37.5], [-5.74, -0.62, 35.98], [-4.45, 9.95, 33.21], [-6.92, 1.51, 31.32], [-7.05, 5.71, 42.7], [-5.8, 3.61, 41.23], [-4.53, 1.5, 39.33], [-3.26, 3.6, 37.5], [-5.73, 3.6, 35.98], [-4.57, 1.44, 33.24], [-6.92, 5.75, 31.36], [-3.32, -0.6, 42.7], [-2.06, 9.93, 41.23], [-0.79, 7.82, 39.33], [-10.73, 3.6, 37.5], [-2.01, 9.92, 35.97], [-0.73, 7.76, 33.56], [-3.06, -0.55, 31.58], [-3.32, 3.61, 42.7], [-2.06, 1.5, 41.23], [-0.79, 12.03, 39.33], [-10.73, -4.83, 37.5], [-2.02, 1.5, 35.98], [-0.76, 12.08, 33.55], [-3.07, 3.63, 31.85], [-3.32, 7.82, 42.7], [-2.06, 5.71, 41.23], [-0.79, 3.6, 39.33], [-10.73, -0.61, 37.5], [-2.02, 5.7, 35.98], [-0.64, 3.62, 33.6], [-3.07, 7.75, 31.66]], "largest_force_eV_per_A": 0.025}, "notes_on_the_results": {"warnings": ["The Fermi level has reached r²SCAN's own valence band, whose carriers hold it back, so the barriers are less sure. The edges are read just behind the relaxed atoms.", "Bi₄Se₃ has few states at its Fermi level, which its faces, strain or doping can therefore move, and it's calculated without spin–orbit coupling. On this k-mesh its slab shows a gap of 0.14 eV, within which that level is unsure, and the standard errors allow half of it."]}, "run_times": ["structure search with the learned potential PET-MAD and D3 (191 atoms): 265 s on 16 vCPUs (AMD EPYC).", "r²SCAN+rVV10 potentials and edges of a bulk crystal in our DFT code (8 atoms): 9 s on 16 vCPUs (Intel Xeon).", "HSE06 band edges of a bulk crystal in our DFT code (8 atoms): 12 s on 16 vCPUs (AMD EPYC).", "r²SCAN+rVV10 relaxation of a slab in our DFT code, 5 runs (63 to 191 atoms): 40 to 551 s each on 16 vCPUs (AMD EPYC).", "r²SCAN+rVV10 single point of a slab in our DFT code, 2 runs (191 atoms): 421 to 452 s each on 60 vCPUs (AMD EPYC, Intel Xeon).", "r²SCAN+rVV10 single point of a slab in our DFT code, 3 runs (63 to 128 atoms): 46 to 284 s each on 16 vCPUs (AMD EPYC)."]}